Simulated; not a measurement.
{"series": "Adsorption of compounds of Ru on Mo(110), with half a layer of O in threefold hollows (2×1), beyond DFT", "what_changes": "the ligands", "about": "These values are gathered from the members' own records, and the series may have further members that aren't given here. A pair of members is compared in the methods that have both. The methods disagree on it if two put it in opposite orders, each by more than any stated margin, and it's otherwise too close to tell if one is within that margin. Signs are counted likewise. A percentage is null where the mean size is within the margin. Agreement between methods doesn't show that they're right.", "quantities": [{"quantity": "adsorption energy, in eV", "methods_and_checks": ["Plane-wave PAW DFT, with one adsorbate in a periodic slab's cell. A learned potential proposed the poses, r²SCAN+rVV10 relaxed the best, and the other functionals took its lowest structure, which they relaxed again on metals and left as it was elsewhere, so another form may be lower in them. Each value is for the lowest structure found in which the adsorbate stays whole, counted from the clean slab and the free adsorbate, and is negative for binding. A member that reacted in every start, or in effect in its lowest structure, is missing. Reactions weren't searched for and no barrier was calculated, so a member with no remark on a lower product may be only metastable too. Members can also differ in their cell, as each one's coverage shows, and unlike surfaces in their slab's thickness and in how fully they're ended. The methods beyond DFT are single points on r²SCAN+rVV10's structures. The RPA takes the whole slab and PBEsol's orbitals, and rSE adds renormalised single excitations. A CCSD(T)-corrected value is RPA+rSE's on the slab, or failing that r²SCAN+rVV10's, plus CCSD(T)'s difference from it on a capped cluster."], "members": [{"member": "RuO4", "note": "0.9 per nm²; O bonded to the surface's Mo at 2.05 Å, with 3 Ru–O bonds much stretched, with 2 Mo–O bonds of the slab opened; the search also met a lower product of a reaction, at -6.89 eV in r²SCAN+rVV10; in r²SCAN+rVV10 its class is unchecked against measurements; its own record has a doubt; in RPA its class is unchecked against measurements", "RPA": -6.61, "r²SCAN+rVV10": -6.68, "rev-vdW-DF2": -5.82}, {"member": "RuCp2", "note": "0.9 per nm²; no bond to the surface; in r²SCAN+rVV10 its class is unchecked against measurements; in RPA its class is unchecked against measurements", "RPA": -0.65, "r²SCAN+rVV10": -0.82, "rev-vdW-DF2": -0.65, "vdW-DF2": -0.58}], "agreement": {"margin": 0.05, "all methods": {"on_each_member's_sign": {"agree": 2, "disagree": 0}, "on_each_pair's_order": {"agree": 1, "disagree": 0}}, "r²SCAN+rVV10 against RPA": {"on_each_member's_sign": {"agree": 2, "disagree": 0}, "on_each_pair's_order": {"agree": 1, "disagree": 0}, "mean_difference": -0.12, "mean_absolute_difference_as_percent_of_the_mean_size": 3.3, "mean_absolute_difference_in_changes_between_members_as_percent_of_their_mean_size": 1.7}, "rev-vdW-DF2 against RPA": {"on_each_member's_sign": {"agree": 2, "disagree": 0}, "on_each_pair's_order": {"agree": 1, "disagree": 0}, "mean_difference": 0.395, "mean_absolute_difference_as_percent_of_the_mean_size": 10.9, "mean_absolute_difference_in_changes_between_members_as_percent_of_their_mean_size": 13.3}}}]}